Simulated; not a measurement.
{"material": "Fm-3m NdS(100) on P-3m1 SrZn₂As₂(10-11)", "family": "metals on semiconductors and insulators", "design": {"substrate": "SrZn2As2", "film": "NdS", "fit": 1}, "method": "One abrupt interface between two stoichiometric slabs in vacuum, at 0 K, with the film strained to the substrate. Indices are on the axes of each space group's standard setting. Each crystal was relaxed beforehand in r²SCAN+rVV10 in VASP. The learned potential PET-MAD ranked its faces and endings, and with D3 chose the arrangement, and but for magnetic metals and some other magnets set the film's thinning and inner displacements and each slab's far face, which DFT holds as they are. r²SCAN+rVV10 in our DFT code (PAW, 480 eV, dipole correction) relaxed up to 6 Å on each side of the interface, and the same atoms of each slab alone, for up to three pairs of endings. The values are those of the pair with the highest work of separation less the cost of its two cuts, which is the potential's less what the bare slabs gain in DFT. Band edges are those of the unstrained bulk crystals in HSE06, plus any spin–orbit shift from r²SCAN in VASP, lined up by the atoms' potentials in each slab's middle, and followed to the interface along any field there.", "check_against_measurements": {"summary": "The barriers were compared with published measurements on 249 pairs, whatever face was measured and with a pair's two barriers related by its measured gap, and were 0.45 eV off for electrons and 0.53 for holes (root mean square), with the largest misses on wide gaps. Their differences between two substrates under one metal beat predicting none, though for electrons only narrowly without the gaps of over 5 eV, but those between two metals on one substrate didn't: they were 0.44 eV off against 0.38, though 70% of those measured at 0.2 eV or more had the right sign. The works were compared with those of 62 pairs, mostly from liquid drops on ceramics or glass and then raised by 28% (the median by which the solid metals' calculated surface energies exceed their liquids' measured surface tensions), and were 0.76 J/m² too high on average, most of all on nitrides, SiC and diamond, and their differences were worse than predicting none (1.04 against 0.54 J/m²). The dipole is unchecked. Where two metals' barriers were calculated to differ by 0.65 eV or more, the measured difference was typically a third of that, so a ranking of metals is the calculation's, and may not hold in real contacts. The 25 electron barriers that were calculated at 0.6 eV or less, with 1.5 eV or more for holes, were 0.5 eV too low on average. About a fifth of the library was added after this comparison: most of its magnets, ordered alloys and semimetals, every crystal of over 24 atoms, and those with Pr, Nd or a noble gas. Eleven electron barriers with those metals, seven of them Cr's, were then 0.77 eV off, or 0.43 without Cr on BN, which was 2.2 eV too low. Three more were stopped unfinished.", "properties": {"electron barrier": {"bar": "missed, with an error in a change of substrate of 0.63 eV, against a bar of 0.40 and 1.31 for predicting no change", "least_change_taken_as_resolved": "0.65 eV"}, "hole barrier": {"bar": "missed, with an error in a change of substrate of 0.80 eV, against a bar of 0.40 and 1.71 for predicting no change", "least_change_taken_as_resolved": "0.8 eV"}}, "failed": {"a barrier's change between two metals on one substrate": "an error of 0.44 eV, against a bar of 0.40 and 0.38 for predicting no change", "work of separation": "an error in a change of 1.04 J/m², against a bar of 0.45 and 0.54 for predicting no change"}}, "warnings": ["The 4f electrons of Nd are held in the core, as for a trivalent atom, by pslibrary's PAW files with an added f projector that was set by agreement with VASP.", "Nothing tests how far the two crystals would react in time, or whether this interface could be grown. Other faces, endings or oxygen contents can give very different values."], "caution": "Some of these results are doubtful; see the notes after them.", "substrate": {"formula": "SrZn2As2", "space_group": "P-3m1", "lattice_lengths_A": [4.202, 4.202, 7.247], "face": "(10-11)", "cells_in_the_ending": 1, "outer_planes_before_relaxing": "Zn, SrAs at 0.9 Å, As at 1.2 Å, Zn at 1.9 Å", "on_the_relaxed_bare_face": "each element's outermost atom lies at a depth of 0.0 Å for Zn, 0.1 Å for As and 0.3 Å for Sr", "hse06_gap_eV": 1.09, "r2scan_rvv10_gap_without_spin_orbit_coupling_eV": 0.73, "spin_orbit_coupling_included": true, "bare_ionisation_energy_eV": 3.84, "bare_electron_affinity_eV": 2.75}, "film": {"formula": "NdS", "space_group": "Fm-3m", "lattice_lengths_A": [5.735, 5.735, 5.735], "face": "(100)", "cells_in_the_ending": 1, "outer_planes_before_relaxing": "NdS, NdS at 2.9 Å", "on_the_relaxed_bare_face": "each element's outermost atom lies at a depth of 0.0 Å for S and 0.3 Å for Nd", "note": "The lattice lengths are the unstrained crystal's, and the bare levels the strained film's.", "bare_work_function_eV": 2.37}, "fit": "4 cells of NdS(100) on 2 of SrZn₂As₂(10-11), with [011] along [1-210], in 68.2 Å² and 110 atoms; the film is strained by +3.6% and +0.0% in the plane and −0.3% along its normal", "values": {"electron_barrier_eV": 0.23, "hole_barrier_eV": 0.86, "work_of_separation_J_per_m2": 1.01, "shortest_distance_across_A": 2.55, "interface_dipole_eV": -0.61}, "standard_errors": {"electron_barrier_eV": 0.2, "hole_barrier_eV": 0.2, "interface_dipole_eV": 0.2}, "definitions": {"electron_barrier_eV": "The substrate's conduction edge less the Fermi level.", "hole_barrier_eV": "The Fermi level less the substrate's valence edge.", "work_of_separation_J_per_m2": "The energy to part the interface into two relaxed slabs, with the film still strained.", "shortest_distance_across_A": "The shortest distance between an atom of the substrate and one of the film.", "interface_dipole_eV": "How far joining raises the film's levels against the substrate's, from where a common vacuum level puts them.", "standard_errors": "Rough allowances for tied endings, a field in a slab, charge in r²SCAN's bands or a semimetal's gap on the k-mesh. They aren't statistical, and leave out the method's own error."}, "search": ["the learned potential PET-MAD, with D3's dispersion, relaxed 32 placings, and has a work of separation of 1.00 J/m² for this one", "SrZn₂As₂ ends, before relaxing and in one cell of its face, in Zn, SrAs at 0.9 Å, As at 1.2 Å, Zn at 1.9 Å", "NdS ends, before relaxing and in one cell of its face, in NdS, NdS at 2.9 Å", "the potential has no spin, and was given La in place of Nd"], "other_endings": [], "bonding": "shortest distance across 2.55 Å (S–Zn, the film's atom first); contacts within 1.17 times their covalent radii and 0.7 Å of both atoms' shortest: S–Zn 2.9 per nm² at 2.55 Å, S–Sr 2.9 per nm² at 3.03 Å, Nd–As 5.9 per nm² at 3.16–3.25 Å", "structure": {"cell_A": [[4.202, 0.0, 0.0], [0.0, 16.219, 0.0], [0.0, 0.0, 48.0]], "symbols": "Zn As Sr As Zn Zn As Sr As Zn Zn As Sr As Zn Zn As Sr As Zn Zn As Sr As Zn Zn As Sr As Zn Zn As Sr As Zn Zn As Sr As Zn Zn As Sr As Zn Zn As Sr As Zn Zn As Sr As Zn Zn As Sr As Zn Zn As Sr As Zn Zn As Sr As Zn Nd S Nd S Nd S Nd S Nd S Nd S Nd S Nd S Nd S Nd S Nd S Nd S Nd S Nd S Nd S Nd S Nd S Nd S Nd S Nd S", "substrate_atoms": 70, "positions_from_the_learned_potential_A": [[4.2, 2.88, 6.55], [2.1, 4.11, 6.7], [4.19, 6.38, 6.89], [4.19, 0.54, 7.08], [2.1, 1.65, 8.01], [2.1, 4.52, 9.22], [4.2, 5.74, 9.96], [2.1, 8.04, 10.19], [2.1, 2.23, 10.43], [0.0, 3.44, 11.14], [4.2, 6.19, 12.47], [2.1, 7.38, 13.23], [2.1, 1.58, 13.43], [4.2, 3.88, 13.63], [2.1, 5.07, 14.39], [2.1, 7.83, 15.72], [2.1, 0.91, 16.48], [0.0, 3.21, 16.68], [2.1, 5.51, 16.88], [0.0, 6.7, 17.65], [2.1, 1.35, 18.98], [0.0, 2.54, 19.74], [2.1, 4.84, 19.94], [4.2, 7.15, 20.14], [0.0, 0.23, 20.9], [4.2, 2.98, 22.23], [2.06, 4.19, 22.99], [4.13, 6.49, 23.18], [0.11, 0.67, 23.4], [2.23, 1.88, 24.08], [2.06, 4.75, 25.4], [4.03, 5.91, 26.35], [0.29, 0.09, 26.45], [2.38, 2.36, 26.57], [0.28, 3.59, 27.08], [2.1, 10.99, 6.55], [4.2, 12.22, 6.7], [2.09, 14.49, 6.89], [2.09, 8.65, 7.08], [4.2, 9.76, 8.01], [0.0, 12.63, 9.22], [2.1, 13.84, 9.96], [4.2, 16.14, 10.19], [4.2, 10.34, 10.43], [2.1, 11.54, 11.14], [2.1, 14.3, 12.47], [0.0, 15.49, 13.23], [0.0, 9.69, 13.43], [2.1, 11.99, 13.63], [0.0, 13.18, 14.39], [4.2, 15.94, 15.72], [0.0, 9.02, 16.48], [2.1, 11.32, 16.68], [4.2, 13.62, 16.88], [2.1, 14.81, 17.65], [4.2, 9.46, 18.98], [2.1, 10.65, 19.74], [-0.0, 12.95, 19.94], [2.1, 15.26, 20.14], [2.1, 8.33, 20.9], [2.1, 11.09, 22.23], [0.04, 12.3, 22.98], [2.17, 14.61, 23.18], [1.99, 8.78, 23.4], [4.07, 9.98, 24.08], [0.06, 12.85, 25.4], [2.29, 14.02, 26.35], [1.82, 8.2, 26.44], [3.94, 10.47, 26.57], [1.83, 11.7, 27.07], [3.16, 14.09, 41.2], [1.06, 12.06, 41.45], [1.06, 12.06, 38.41], [3.16, 14.09, 38.39], [3.16, 14.09, 35.46], [1.06, 12.06, 35.46], [1.07, 12.07, 32.55], [3.18, 10.03, 32.55], [3.08, 14.08, 29.52], [1.1, 12.07, 29.63], [3.16, 10.04, 41.2], [1.06, 8.01, 41.45], [1.06, 8.01, 38.41], [3.16, 10.04, 38.39], [3.16, 10.03, 35.46], [1.06, 8.0, 35.46], [1.09, 8.0, 32.51], [3.17, 5.98, 32.48], [3.29, 10.04, 29.64], [1.17, 8.01, 29.51], [3.16, 5.98, 41.2], [1.06, 3.96, 41.45], [1.06, 3.95, 38.41], [3.16, 5.98, 38.39], [3.16, 5.98, 35.46], [1.06, 3.95, 35.46], [1.05, 3.96, 32.55], [3.13, 1.92, 32.55], [3.23, 5.97, 29.52], [1.01, 3.96, 29.63], [3.16, 1.93, 41.2], [1.06, 16.12, 41.45], [1.06, 16.12, 38.41], [3.16, 1.93, 38.39], [3.16, 1.92, 35.46], [1.06, 16.11, 35.46], [1.02, 16.11, 32.51], [3.14, 14.09, 32.48], [3.02, 1.93, 29.64], [0.93, 16.11, 29.51]], "relaxed_positions_A": [[4.2, 2.88, 6.55], [2.1, 4.11, 6.7], [4.19, 6.38, 6.89], [4.19, 0.54, 7.08], [2.1, 1.65, 8.01], [2.1, 4.52, 9.22], [4.2, 5.74, 9.96], [2.1, 8.04, 10.19], [2.1, 2.23, 10.43], [0.0, 3.44, 11.14], [4.2, 6.19, 12.47], [2.1, 7.38, 13.23], [2.1, 1.58, 13.43], [4.2, 3.88, 13.63], [2.1, 5.07, 14.39], [2.1, 7.83, 15.72], [2.1, 0.91, 16.48], [0.0, 3.21, 16.68], [2.1, 5.51, 16.88], [0.0, 6.7, 17.65], [2.1, 1.35, 18.98], [0.0, 2.54, 19.74], [2.1, 4.84, 19.94], [4.2, 7.15, 20.14], [0.0, 0.23, 20.9], [4.2, 2.98, 22.23], [2.06, 4.18, 22.99], [4.13, 6.49, 23.22], [0.11, 0.67, 23.38], [2.24, 1.86, 24.1], [2.03, 4.74, 25.44], [4.01, 5.9, 26.36], [0.28, 0.09, 26.49], [2.36, 2.37, 26.57], [0.26, 3.59, 27.13], [2.1, 10.99, 6.55], [4.2, 12.22, 6.7], [2.09, 14.49, 6.89], [2.09, 8.65, 7.08], [4.2, 9.76, 8.01], [0.0, 12.63, 9.22], [2.1, 13.84, 9.96], [4.2, 16.14, 10.19], [4.2, 10.34, 10.43], [2.1, 11.54, 11.14], [2.1, 14.3, 12.47], [0.0, 15.49, 13.23], [0.0, 9.69, 13.43], [2.1, 11.99, 13.63], [0.0, 13.18, 14.39], [4.2, 15.94, 15.72], [0.0, 9.02, 16.48], [2.1, 11.32, 16.68], [4.2, 13.62, 16.88], [2.1, 14.81, 17.65], [4.2, 9.46, 18.98], [2.1, 10.65, 19.74], [0.0, 12.95, 19.94], [2.1, 15.26, 20.14], [2.1, 8.33, 20.9], [2.1, 11.09, 22.23], [0.04, 12.29, 22.99], [2.18, 14.6, 23.22], [1.99, 8.78, 23.38], [4.07, 9.97, 24.1], [0.07, 12.85, 25.44], [2.3, 14.01, 26.36], [1.83, 8.2, 26.49], [3.95, 10.47, 26.57], [1.85, 11.7, 27.13], [3.15, 14.1, 40.97], [1.05, 12.07, 41.22], [1.06, 12.07, 38.18], [3.16, 14.1, 38.16], [3.16, 14.09, 35.23], [1.05, 12.07, 35.23], [1.08, 12.05, 32.39], [3.18, 10.03, 32.43], [3.05, 14.11, 29.52], [1.07, 12.08, 29.53], [3.15, 10.04, 40.97], [1.05, 8.02, 41.22], [1.06, 8.02, 38.18], [3.16, 10.04, 38.16], [3.16, 10.04, 35.23], [1.05, 8.01, 35.23], [1.09, 8.02, 32.35], [3.16, 5.98, 32.37], [3.3, 10.03, 29.64], [1.19, 8.02, 29.45], [3.15, 5.99, 40.97], [1.05, 3.96, 41.22], [1.06, 3.96, 38.18], [3.16, 5.99, 38.16], [3.16, 5.98, 35.23], [1.05, 3.96, 35.23], [1.03, 3.94, 32.39], [3.13, 1.92, 32.43], [3.26, 6.0, 29.52], [1.04, 3.97, 29.53], [3.15, 1.94, 40.97], [1.05, 16.13, 41.22], [1.06, 16.13, 38.18], [3.16, 1.94, 38.16], [3.16, 1.93, 35.23], [1.05, 16.12, 35.23], [1.02, 16.13, 32.35], [3.15, 14.09, 32.37], [3.01, 1.92, 29.64], [0.92, 16.12, 29.44]], "largest_force_eV_per_A": 0.049}, "notes_on_the_results": {"known_limit": "Against measurements of liquid metals on crystals with a gap, this method's works of separation did worse than predicting no change. They are those of ideal, clean faces, and can be many times the measured ones, above all on diamond, SiC and nitrides. ", "warnings": ["The Fermi level has reached r²SCAN's own conduction band, whose carriers hold it back, so the barriers are less sure. The edges are read just behind the relaxed atoms."]}, "run_times": ["structure search with the learned potential PET-MAD and D3 (110 atoms): 100 s on 16 vCPUs (Intel Xeon).", "r²SCAN+rVV10 potentials and edges of a bulk crystal in our DFT code (5 atoms): 5 s on 16 vCPUs (AMD EPYC).", "HSE06 band edges of a bulk crystal in our DFT code (5 atoms): 7 s on 16 vCPUs (AMD EPYC).", "r²SCAN+rVV10 relaxation of a slab in our DFT code, 3 runs (40 to 110 atoms): 29 to 635 s each on 16 vCPUs (AMD EPYC, Intel Xeon).", "r²SCAN+rVV10 single point of a slab in our DFT code, 3 runs (40 to 110 atoms): 21 to 278 s each on 16 vCPUs (Intel Xeon)."]}